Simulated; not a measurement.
{"formula": "TaP2O7", "space_group": "P2_1", "property": "Bader charges", "method": {"name": "r²SCAN, with Bader's analysis of the density", "program": "our DFT code", "known_error": "In our tests on over 100 crystals, our DFT code's and VASP's mean charges of an element differed by 0.01 e in the median, and by about 0.3 e at most, in perchlorates, where our DFT code's match a calculation with all the electrons."}, "notes": ["Sites are numbered by element in the order of the structure's list, and are given only where an element's atoms differ by 0.05 e or more.", "A Bader charge is not an oxidation state: in a salt it's usually smaller, and in an alloy it also counts how the atoms share the space.", "Our own script averages the atoms' charges, and gives any maximum of the density on a bond between two like atoms of a non-metal or metalloid to those atoms.", "The values leave out spin–orbit coupling.", "The remaining notes are on the crystal's structure and ground state.", "The magnetic orders were compared without spin–orbit coupling, which is strong on Ta, and can change which is lowest.", "r²SCAN can choose the wrong magnetic order, or give one to a crystal that really has none."], "caution": "The crystal's structure or ground state is in some doubt; see the notes after the results.", "values": {"mean_charges_e": {"Ta": 2.75, "P": 3.9, "O": -1.51}, "charges_of_unlike_sites_e": {"O1": -1.49, "O2": -1.5, "O3": -1.5, "O4": -1.5, "O5": -1.59, "O6": -1.47, "O7": -1.5}, "mean_basin_volumes_Å3": {"Ta": 10.9, "P": 2.8, "O": 16.5}}, "structure": {"cell": {"a": 5.015, "b": 8.403, "c": 6.95, "beta": 106.92}, "sites": [["Ta", "2a", 0.2093, 0, 0.2261], ["P", "2a", 0.235, 0.7297, 0.5998], ["P", "2a", 0.3945, 0.3167, 0.0134], ["O", "2a", 0.0062, 0.1692, 0.3267], ["O", "2a", 0.1266, 0.8262, 0.4106], ["O", "2a", 0.1648, 0.4391, 0.9754], ["O", "2a", 0.2894, 0.148, 0.0128], ["O", "2a", 0.4072, 0.8536, 0.7651], ["O", "2a", 0.4246, 0.8357, 0.1282], ["O", "2a", 0.4258, 0.5941, 0.5822]], "relaxed_in": "r²SCAN", "starting_structure": "a guess, made by putting other elements into another crystal's structure, and relaxing or resizing it with learned potentials"}, "ground_state": {"method": "r²SCAN", "program": "our DFT code", "energy_above_hull_meV_per_atom": 72, "magnetic_order": "ferromagnetic", "kind_of_order_is_decided_in_this_method": false}, "notes_on_the_results": {"notes": ["The basins leave out 6% of the cell, where the density is under 0.001 electrons per bohr³.", "The remaining notes are on the crystal's structure and ground state.", "The magnetic order is undecided, since the lowest states are too close to rank with confidence.", "The gap depends on the order: in r²SCAN and on the same k-points, another state, with opposed spins and no net moment, has a gap that is 0.13 eV wider.", "Without a U, the gap in r²SCAN of a compound with moments on an open d shell can be several times too narrow."]}, "run_times": {"this_property": ["Our DFT code, r²SCAN single point with Bader charges (20 atoms, 192 k-points, spin-polarised): 76 s on 16 vCPUs (AMD EPYC)."]}}